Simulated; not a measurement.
{"series": "Solutes and the host's own atoms diffusing along the coincidence interface of Mo(110) with N-terminated wurtzite AlN(000-1)", "what_changes": "the moving element", "about": "These values are gathered from the members' own records, and the series may have further members that aren't given here. A pair of members is compared in the methods that have both. The methods disagree on it if two put it in opposite orders, each by more than any stated margin, and it's otherwise too close to tell if one is within that margin. Signs are counted likewise. A percentage is null where the mean size is within the margin. Agreement between methods doesn't show that they're right.", "quantities": [{"quantity": "activation energy in the easiest direction, in eV", "methods_and_checks": ["r²SCAN forms and saddles in the DFT code, from a learned potential's search, with the other methods as single points on those structures, scaled to their own lattices. They're at 0 K, with one defect in a small periodic cell. Each activation energy counts from the lowest state in its own cell, so an interface that binds the mover can have a higher one than the crystal and still carry more. H, B, C, N and O were made to travel only as interstitials. Guests weren't tried inside the liner or cap. This sort missed its lab check, of activation energies along wires' interfaces. Differences between liners or caps were off by 0.39 eV, or 128% of their measured size. Real liners and caps are often amorphous, and ours are crystals."], "members": [{"member": "H", "r²SCAN": 0.71, "PBEsol": 0.7, "RPBE": 0.67}, {"member": "B", "r²SCAN": 2.06, "PBEsol": 2.08, "RPBE": 2.05}, {"member": "C", "note": "For C as an interstitial, at the interface: its lowest form also has Mo of the clean cell over 0.7 Å from any site, as when the guest pushes an atom aside or takes its place, or the other material flexes. The relaxed hops of its routes don't pass that form, so its barriers assume equilibrium between the forms, and leaving it may take more.", "r²SCAN": 1.96, "PBEsol": 1.99, "RPBE": 1.95}, {"member": "N", "r²SCAN": 1.92, "PBEsol": 1.87, "RPBE": 1.78}, {"member": "O", "r²SCAN": 2.15, "PBEsol": 2.12, "RPBE": 2.16}, {"member": "F", "note": "For F in place of Mo, with one Mo vacancy, at the interface: in this narrow cell it can travel through its periodic image, by a closed row of displaced atoms or by leaving a part of itself behind, which is no lone defect's route. Such forms, and the hops whose proposed paths do so, were set aside. For F as an interstitial, at the interface: the host can rebuild around it into a structure that is 0.83 eV lower in r²SCAN, at the relaxations' settings. That was set aside, so its forms here are only metastable, and a route through rebuilt ones might have a lower top. For F as an interstitial, at the interface: it probably lies lower just beyond the searched zone, so it may not stay at the interface.", "r²SCAN": 1.99, "PBEsol": 2.18, "RPBE": 1.74}, {"member": "Si", "note": "For Si in place of Mo, with one Mo vacancy, at the interface: in this narrow cell it can travel through its periodic image, by a closed row of displaced atoms or by leaving a part of itself behind, which is no lone defect's route. Such forms, and the hops whose proposed paths do so, were set aside. ", "r²SCAN": 2.56, "PBEsol": 2.7, "RPBE": 2.33}, {"member": "Cl", "note": "For Cl in place of Mo, with one Mo vacancy, at the interface: in this narrow cell it can travel through its periodic image, by a closed row of displaced atoms or by leaving a part of itself behind, which is no lone defect's route. Such forms, and the hops whose proposed paths do so, were set aside. ", "r²SCAN": 1.98, "PBEsol": 2.45, "RPBE": 1.85}, {"member": "Ti", "r²SCAN": 2.6, "PBEsol": 2.74, "RPBE": 2.33}, {"member": "Mo's own atoms", "note": "For the Mo vacancy, at the interface: in this narrow cell it can travel through its periodic image, by a closed row of displaced atoms or by leaving a part of itself behind, which is no lone defect's route. Such forms, and the hops whose proposed paths do so, were set aside. ", "r²SCAN": 2.04, "PBEsol": 2.19, "RPBE": 1.78}, {"member": "W", "r²SCAN": 3.05, "PBEsol": 3.04, "RPBE": 2.76}], "agreement": {"margin": 0.05, "all methods": {"on_each_member's_sign": {"agree": 11, "disagree": 0}, "on_each_pair's_order": {"agree": 38, "disagree": 10, "too_close_to_tell": 7}}, "PBEsol against r²SCAN": {"on_each_member's_sign": {"agree": 11, "disagree": 0}, "on_each_pair's_order": {"agree": 41, "disagree": 6, "too_close_to_tell": 8}, "mean_difference": 0.0945, "mean_absolute_difference_as_percent_of_the_mean_size": 5.4, "mean_absolute_difference_in_changes_between_members_as_percent_of_their_mean_size": 26.3}, "RPBE against r²SCAN": {"on_each_member's_sign": {"agree": 11, "disagree": 0}, "on_each_pair's_order": {"agree": 44, "disagree": 2, "too_close_to_tell": 9}, "mean_difference": -0.147, "mean_absolute_difference_as_percent_of_the_mean_size": 7.1, "mean_absolute_difference_in_changes_between_members_as_percent_of_their_mean_size": 22.9}}}, {"quantity": "segregation energy of the lowest state, in eV (negative where it's bound)", "methods_and_checks": ["r²SCAN forms and saddles in the DFT code, from a learned potential's search, with the other methods as single points on those structures, scaled to their own lattices. They're at 0 K, with one defect in a small periodic cell. Each activation energy counts from the lowest state in its own cell, so an interface that binds the mover can have a higher one than the crystal and still carry more. H, B, C, N and O were made to travel only as interstitials. Guests weren't tried inside the liner or cap. This sort missed its lab check, of activation energies along wires' interfaces. Differences between liners or caps were off by 0.39 eV, or 128% of their measured size. Real liners and caps are often amorphous, and ours are crystals."], "members": [{"member": "H", "r²SCAN": -0.57, "PBEsol": -0.54, "RPBE": -0.52}, {"member": "B", "r²SCAN": -1.82, "PBEsol": -1.69, "RPBE": -1.71}, {"member": "C", "note": "For C as an interstitial, at the interface: its lowest form also has Mo of the clean cell over 0.7 Å from any site, as when the guest pushes an atom aside or takes its place, or the other material flexes. The relaxed hops of its routes don't pass that form, so its barriers assume equilibrium between the forms, and leaving it may take more.", "r²SCAN": -1.33, "PBEsol": -1.15, "RPBE": -1.26}, {"member": "N", "r²SCAN": -1.62, "PBEsol": -1.42, "RPBE": -1.48}, {"member": "O", "note": "For O as an interstitial, in the perfect crystal: its path is nearly flat, and in r²SCAN, PBEsol and RPBE the point that the search took for its top lies under its lowest form, so the energies count from that point, and the barrier is the size of their difference.", "r²SCAN": -2.49, "PBEsol": -2.29, "RPBE": -2.42}, {"member": "F", "note": "For F in place of Mo, with one Mo vacancy, at the interface: in this narrow cell it can travel through its periodic image, by a closed row of displaced atoms or by leaving a part of itself behind, which is no lone defect's route. Such forms, and the hops whose proposed paths do so, were set aside. For F as an interstitial, at the interface: the host can rebuild around it into a structure that is 0.83 eV lower in r²SCAN, at the relaxations' settings. That was set aside, so its forms here are only metastable, and a route through rebuilt ones might have a lower top. For F as an interstitial, at the interface: it probably lies lower just beyond the searched zone, so it may not stay at the interface.", "r²SCAN": -3.36, "PBEsol": -3.05, "RPBE": -3.13}, {"member": "Si", "note": "For Si in place of Mo, with one Mo vacancy, at the interface: in this narrow cell it can travel through its periodic image, by a closed row of displaced atoms or by leaving a part of itself behind, which is no lone defect's route. Such forms, and the hops whose proposed paths do so, were set aside. ", "r²SCAN": -0.48, "PBEsol": -0.38, "RPBE": -0.52}, {"member": "Cl", "note": "For Cl in place of Mo, with one Mo vacancy, at the interface: in this narrow cell it can travel through its periodic image, by a closed row of displaced atoms or by leaving a part of itself behind, which is no lone defect's route. Such forms, and the hops whose proposed paths do so, were set aside. ", "r²SCAN": -2.86, "PBEsol": -2.47, "RPBE": -2.62}, {"member": "Ti", "r²SCAN": -0.62, "PBEsol": -0.58, "RPBE": -0.56}, {"member": "W", "r²SCAN": -0.01, "PBEsol": 0.0, "RPBE": 0.0}], "agreement": {"margin": 0.05, "all methods": {"on_each_member's_sign": {"agree": 9, "disagree": 0, "too_close_to_tell": 1}, "on_each_pair's_order": {"agree": 42, "disagree": 0, "too_close_to_tell": 3}}, "PBEsol against r²SCAN": {"on_each_member's_sign": {"agree": 9, "disagree": 0, "too_close_to_tell": 1}, "on_each_pair's_order": {"agree": 44, "disagree": 0, "too_close_to_tell": 1}, "mean_difference": 0.159, "mean_absolute_difference_as_percent_of_the_mean_size": 10.5, "mean_absolute_difference_in_changes_between_members_as_percent_of_their_mean_size": 10.8}, "RPBE against r²SCAN": {"on_each_member's_sign": {"agree": 9, "disagree": 0, "too_close_to_tell": 1}, "on_each_pair's_order": {"agree": 42, "disagree": 0, "too_close_to_tell": 3}, "mean_difference": 0.094, "mean_absolute_difference_as_percent_of_the_mean_size": 6.7, "mean_absolute_difference_in_changes_between_members_as_percent_of_their_mean_size": 7.7}}}, {"quantity": "activation energy in the easiest direction less the perfect crystal's, in eV", "methods_and_checks": ["r²SCAN forms and saddles in the DFT code, from a learned potential's search, with the other methods as single points on those structures, scaled to their own lattices. They're at 0 K, with one defect in a small periodic cell. Each activation energy counts from the lowest state in its own cell, so an interface that binds the mover can have a higher one than the crystal and still carry more. H, B, C, N and O were made to travel only as interstitials. Guests weren't tried inside the liner or cap. This sort missed its lab check, of activation energies along wires' interfaces. Differences between liners or caps were off by 0.39 eV, or 128% of their measured size. Real liners and caps are often amorphous, and ours are crystals."], "members": [{"member": "H", "r²SCAN": 0.54, "PBEsol": 0.54, "RPBE": 0.51}, {"member": "B", "r²SCAN": 0.78, "PBEsol": 0.84, "RPBE": 0.85}, {"member": "C", "note": "For C as an interstitial, at the interface: its lowest form also has Mo of the clean cell over 0.7 Å from any site, as when the guest pushes an atom aside or takes its place, or the other material flexes. The relaxed hops of its routes don't pass that form, so its barriers assume equilibrium between the forms, and leaving it may take more.", "r²SCAN": 0.64, "PBEsol": 0.66, "RPBE": 0.7}, {"member": "N", "r²SCAN": 1.13, "PBEsol": 1.08, "RPBE": 1.1}, {"member": "O", "note": "For O as an interstitial, in the perfect crystal: its path is nearly flat, and in r²SCAN, PBEsol and RPBE the point that the search took for its top lies under its lowest form, so the energies count from that point, and the barrier is the size of their difference.", "r²SCAN": 2.13, "PBEsol": 2.05, "RPBE": 2.06}, {"member": "F", "note": "For F in place of Mo, with one Mo vacancy, at the interface: in this narrow cell it can travel through its periodic image, by a closed row of displaced atoms or by leaving a part of itself behind, which is no lone defect's route. Such forms, and the hops whose proposed paths do so, were set aside. For F as an interstitial, at the interface: the host can rebuild around it into a structure that is 0.83 eV lower in r²SCAN, at the relaxations' settings. That was set aside, so its forms here are only metastable, and a route through rebuilt ones might have a lower top. For F as an interstitial, at the interface: it probably lies lower just beyond the searched zone, so it may not stay at the interface.", "r²SCAN": 1.42, "PBEsol": 1.53, "RPBE": 1.03}, {"member": "Si", "note": "For Si in place of Mo, with one Mo vacancy, at the interface: in this narrow cell it can travel through its periodic image, by a closed row of displaced atoms or by leaving a part of itself behind, which is no lone defect's route. Such forms, and the hops whose proposed paths do so, were set aside. ", "r²SCAN": -1.68, "PBEsol": -1.38, "RPBE": -1.46}, {"member": "Cl", "note": "For Cl in place of Mo, with one Mo vacancy, at the interface: in this narrow cell it can travel through its periodic image, by a closed row of displaced atoms or by leaving a part of itself behind, which is no lone defect's route. Such forms, and the hops whose proposed paths do so, were set aside. ", "r²SCAN": -1.09, "PBEsol": -0.72, "RPBE": -1.14}, {"member": "Ti", "r²SCAN": -1.96, "PBEsol": -1.65, "RPBE": -1.76}, {"member": "Mo's own atoms", "note": "For the Mo vacancy, at the interface: in this narrow cell it can travel through its periodic image, by a closed row of displaced atoms or by leaving a part of itself behind, which is no lone defect's route. Such forms, and the hops whose proposed paths do so, were set aside. ", "r²SCAN": -2.38, "PBEsol": -2.04, "RPBE": -2.18}, {"member": "W", "r²SCAN": -1.67, "PBEsol": -1.44, "RPBE": -1.46}], "agreement": {"margin": 0.05, "all methods": {"on_each_member's_sign": {"agree": 11, "disagree": 0}, "on_each_pair's_order": {"agree": 53, "disagree": 1, "too_close_to_tell": 1}}, "PBEsol against r²SCAN": {"on_each_member's_sign": {"agree": 11, "disagree": 0}, "on_each_pair's_order": {"agree": 54, "disagree": 0, "too_close_to_tell": 1}, "mean_difference": 0.146, "mean_absolute_difference_as_percent_of_the_mean_size": 12.1, "mean_absolute_difference_in_changes_between_members_as_percent_of_their_mean_size": 10.7}, "RPBE against r²SCAN": {"on_each_member's_sign": {"agree": 11, "disagree": 0}, "on_each_pair's_order": {"agree": 53, "disagree": 1, "too_close_to_tell": 1}, "mean_difference": 0.0355, "mean_absolute_difference_as_percent_of_the_mean_size": 9.9, "mean_absolute_difference_in_changes_between_members_as_percent_of_their_mean_size": 10.7}}}, {"quantity": "activation energy of that mover's dilute flux in the easiest direction less the perfect crystal's, in eV (with the segregation energy counted)", "methods_and_checks": ["r²SCAN forms and saddles in the DFT code, from a learned potential's search, with the other methods as single points on those structures, scaled to their own lattices. They're at 0 K, with one defect in a small periodic cell. Each activation energy counts from the lowest state in its own cell, so an interface that binds the mover can have a higher one than the crystal and still carry more. H, B, C, N and O were made to travel only as interstitials. Guests weren't tried inside the liner or cap. This sort missed its lab check, of activation energies along wires' interfaces. Differences between liners or caps were off by 0.39 eV, or 128% of their measured size. Real liners and caps are often amorphous, and ours are crystals."], "members": [{"member": "H", "r²SCAN": -0.03, "PBEsol": 0.0, "RPBE": -0.01}, {"member": "B", "r²SCAN": -1.04, "PBEsol": -0.85, "RPBE": -0.85}, {"member": "C", "note": "For C as an interstitial, at the interface: its lowest form also has Mo of the clean cell over 0.7 Å from any site, as when the guest pushes an atom aside or takes its place, or the other material flexes. The relaxed hops of its routes don't pass that form, so its barriers assume equilibrium between the forms, and leaving it may take more.", "r²SCAN": -0.69, "PBEsol": -0.5, "RPBE": -0.56}, {"member": "N", "r²SCAN": -0.5, "PBEsol": -0.34, "RPBE": -0.39}, {"member": "O", "note": "For O as an interstitial, in the perfect crystal: its path is nearly flat, and in r²SCAN, PBEsol and RPBE the point that the search took for its top lies under its lowest form, so the energies count from that point, and the barrier is the size of their difference.", "r²SCAN": -0.36, "PBEsol": -0.24, "RPBE": -0.36}, {"member": "F", "note": "For F in place of Mo, with one Mo vacancy, at the interface: in this narrow cell it can travel through its periodic image, by a closed row of displaced atoms or by leaving a part of itself behind, which is no lone defect's route. Such forms, and the hops whose proposed paths do so, were set aside. For F as an interstitial, at the interface: the host can rebuild around it into a structure that is 0.83 eV lower in r²SCAN, at the relaxations' settings. That was set aside, so its forms here are only metastable, and a route through rebuilt ones might have a lower top. For F as an interstitial, at the interface: it probably lies lower just beyond the searched zone, so it may not stay at the interface.", "r²SCAN": -1.94, "PBEsol": -1.52, "RPBE": -2.1}, {"member": "Si", "note": "For Si in place of Mo, with one Mo vacancy, at the interface: in this narrow cell it can travel through its periodic image, by a closed row of displaced atoms or by leaving a part of itself behind, which is no lone defect's route. Such forms, and the hops whose proposed paths do so, were set aside. ", "r²SCAN": -2.16, "PBEsol": -1.75, "RPBE": -1.98}, {"member": "Cl", "note": "For Cl in place of Mo, with one Mo vacancy, at the interface: in this narrow cell it can travel through its periodic image, by a closed row of displaced atoms or by leaving a part of itself behind, which is no lone defect's route. Such forms, and the hops whose proposed paths do so, were set aside. ", "r²SCAN": -3.95, "PBEsol": -3.19, "RPBE": -3.75}, {"member": "Ti", "r²SCAN": -2.57, "PBEsol": -2.23, "RPBE": -2.32}, {"member": "W", "r²SCAN": -1.67, "PBEsol": -1.44, "RPBE": -1.46}], "agreement": {"margin": 0.05, "all methods": {"on_each_member's_sign": {"agree": 9, "disagree": 0, "too_close_to_tell": 1}, "on_each_pair's_order": {"agree": 43, "disagree": 1, "too_close_to_tell": 1}}, "PBEsol against r²SCAN": {"on_each_member's_sign": {"agree": 9, "disagree": 0, "too_close_to_tell": 1}, "on_each_pair's_order": {"agree": 45, "disagree": 0}, "mean_difference": 0.285, "mean_absolute_difference_as_percent_of_the_mean_size": 19.1, "mean_absolute_difference_in_changes_between_members_as_percent_of_their_mean_size": 16.4}, "RPBE against r²SCAN": {"on_each_member's_sign": {"agree": 9, "disagree": 0, "too_close_to_tell": 1}, "on_each_pair's_order": {"agree": 43, "disagree": 1, "too_close_to_tell": 1}, "mean_difference": 0.113, "mean_absolute_difference_as_percent_of_the_mean_size": 9.7, "mean_absolute_difference_in_changes_between_members_as_percent_of_their_mean_size": 10.0}}}]}